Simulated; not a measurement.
{"series": "Al in place of Nb at the dislocations of Nb", "what_changes": "the dislocation", "about": "These values are gathered from the members' own records, and the series may have further members that aren't given here. A pair of members is compared in the methods that have both. The methods disagree on it if two put it in opposite orders, each by more than any stated margin, and it's otherwise too close to tell if one is within that margin. Signs are counted likewise. A percentage is null where the mean size is within the margin. Agreement between methods doesn't show that they're right.", "quantities": [{"quantity": "the binding energy at the best place found, in eV (positive for attraction)", "methods_and_checks": ["Plane-wave PAW DFT, on periodic arrays of dislocations 1 to 4 nm apart. PBEsol relaxed the structures, or RPBE those of Fe, Co and Ni, and the other methods are single points. This kind of calculation narrowly missed its check against measurements. r²SCAN gave 9 of 13 bindings within a factor of 1.5 (median error 18%), while H in Al, N in Fe, O in Ta and Ag in Al were 36 to 70% too weak. Differences between like cases had 13 of 16 signs right, but a median error of 53%, where 50% was allowed. That covers only the hosts Al, Fe, Ni, Cu, Ag, Ta and W."], "members": [{"member": "1/2⟨111⟩ edge dislocation", "PBEsol": 0.28, "r²SCAN": 0.29, "RPBE": 0.3}, {"member": "1/2⟨111⟩ screw dislocation", "PBEsol": 0.03, "r²SCAN": 0.05, "RPBE": 0.07}, {"member": "1/2⟨111⟩ 71° mixed dislocation", "PBEsol": 0.28, "r²SCAN": 0.31, "RPBE": 0.31}], "agreement": {"margin": 0.03, "all methods": {"on_each_member's_sign": {"agree": 2, "disagree": 0, "too_close_to_tell": 1}, "on_each_pair's_order": {"agree": 2, "disagree": 0, "too_close_to_tell": 1}}, "r²SCAN against PBEsol": {"on_each_member's_sign": {"agree": 2, "disagree": 0, "too_close_to_tell": 1}, "on_each_pair's_order": {"agree": 2, "disagree": 0, "too_close_to_tell": 1}, "mean_difference": 0.02, "mean_absolute_difference_as_percent_of_the_mean_size": 10.2, "mean_absolute_difference_in_changes_between_members_as_percent_of_their_mean_size": 8.0}, "RPBE against PBEsol": {"on_each_member's_sign": {"agree": 2, "disagree": 0, "too_close_to_tell": 1}, "on_each_pair's_order": {"agree": 2, "disagree": 0, "too_close_to_tell": 1}, "mean_difference": 0.03, "mean_absolute_difference_as_percent_of_the_mean_size": 15.3, "mean_absolute_difference_in_changes_between_members_as_percent_of_their_mean_size": 8.0}}}]}